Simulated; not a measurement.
{"formula": "BaZnAlF7", "space_group": "P2_1/c", "property": "infrared spectrum", "method": {"name": "r²SCAN, from the harmonic vibrations at Γ and the Born charges", "program": "dft", "known_error": "In our tests of r²SCAN on 200 measured infrared and Raman lines of 41 crystals, half of the frequencies were within 1.6% and nine in ten within 7%, soft ones worst, but no intensity was compared with a measurement."}, "notes": ["By symmetry, the optical modes are 30Ag + 30Bg, seen in Raman spectra alone; and 29Au + 28Bu, seen in infrared spectra alone.", "Only a few kinds of bond are examined in naming a mode's motion, so it may also stretch others.", "The lines are at their harmonic, transverse frequencies. Stability away from Γ wasn't calculated. Intensities are areas, averaged over directions and for a mole of the formula as it's written. A relative one has the largest as 100, and is null where symmetry forbids the line. Brackets give the direction of the field that is absorbed. Only the main shares of the kinetic energy are given.", "The remaining notes are on the crystal's structure and ground state.", "The gap of a halide in r²SCAN is typically 25 to 35% too narrow, by our tests."], "structure": {"cell": {"a": 5.306, "b": 10.672, "c": 8.968, "beta": 94.69}, "sites": [["Ba", "4e", 0.2229, 0.1681, 0.0417], ["Zn", "4e", 0.1867, 0.563, 0.1136], ["Al", "4e", 0.3091, 0.6216, 0.7367], ["F", "4e", 0.0223, 0.5263, 0.7287], ["F", "4e", 0.1175, 0.7358, 0.2086], ["F", "4e", 0.1557, 0.0952, 0.4976], ["F", "4e", 0.2894, 0.594, 0.5355], ["F", "4e", 0.3269, 0.6494, 0.9343], ["F", "4e", 0.4117, 0.2106, 0.7802], ["F", "4e", 0.4966, 0.0223, 0.2611]], "relaxed_in": "r²SCAN", "starting_structure": "a guess, made by putting other elements into another crystal's structure, and relaxing or resizing it with learned potentials"}, "values": {"infrared_active_lines": 57, "strongest_line_cm-1": 588, "its_intensity_km_per_mol": 414, "total_intensity_km_per_mol": 2726, "highest_polar_longitudinal_frequency_cm-1": 676, "lines": [{"frequency_cm-1": 38, "symmetry": "Au (∥ b)", "relative_intensity": 0, "raman_active": false, "kinetic_energy": "Ba 49%, F 32%"}, {"frequency_cm-1": 61, "symmetry": "Ag", "relative_intensity": null, "raman_active": true, "kinetic_energy": "Ba 86%"}, {"frequency_cm-1": 65, "symmetry": "Bg", "relative_intensity": null, "raman_active": true, "kinetic_energy": "Ba 86%"}, {"frequency_cm-1": 68, "symmetry": "Ag", "relative_intensity": null, "raman_active": true, "kinetic_energy": "Ba 73%, F 20%"}, {"frequency_cm-1": 78, "symmetry": "Bu (⊥ b)", "relative_intensity": 5, "raman_active": false, "kinetic_energy": "Ba 62%, Zn 20%, F 16%"}, {"frequency_cm-1": 81, "symmetry": "Au (∥ b)", "relative_intensity": 0, "raman_active": false, "kinetic_energy": "Ba 44%, F 36%, Zn 17%"}, {"frequency_cm-1": 87, "symmetry": "Ag", "relative_intensity": null, "raman_active": true, "kinetic_energy": "Ba 51%, F 42%"}, {"frequency_cm-1": 89, "symmetry": "Bu (⊥ b)", "relative_intensity": 7, "raman_active": false, "kinetic_energy": "Ba 64%, F 24%"}, {"frequency_cm-1": 92, "symmetry": "Bu (⊥ b)", "relative_intensity": 14, "raman_active": false, "kinetic_energy": "Ba 52%, F 28%, Zn 17%"}, {"frequency_cm-1": 97, "symmetry": "Au (∥ b)", "relative_intensity": 0, "raman_active": false, "kinetic_energy": "Zn 41%, F 37%, Ba 16%"}, {"frequency_cm-1": 98, "symmetry": "Ag", "relative_intensity": null, "raman_active": true, "kinetic_energy": "F 55%, Zn 33%"}, {"frequency_cm-1": 99, "symmetry": "Bg", "relative_intensity": null, "raman_active": true, "kinetic_energy": "Ba 75%, F 19%"}, {"frequency_cm-1": 105, "symmetry": "Bg", "relative_intensity": null, "raman_active": true, "kinetic_energy": "F 49%, Ba 38%"}, {"frequency_cm-1": 107, "symmetry": "Au (∥ b)", "relative_intensity": 9, "raman_active": false, "kinetic_energy": "F 59%, Ba 36%"}, {"frequency_cm-1": 109, "symmetry": "Ag", "relative_intensity": null, "raman_active": true, "kinetic_energy": "F 79%"}, {"frequency_cm-1": 113, "symmetry": "Bg", "relative_intensity": null, "raman_active": true, "kinetic_energy": "F 41%, Zn 30%, Ba 27%"}, {"frequency_cm-1": 115, "symmetry": "Ag", "relative_intensity": null, "raman_active": true, "kinetic_energy": "F 61%, Ba 32%"}, {"frequency_cm-1": 118, "symmetry": "Bg", "relative_intensity": null, "raman_active": true, "kinetic_energy": "F 54%, Ba 39%"}, {"frequency_cm-1": 121, "symmetry": "Au (∥ b)", "relative_intensity": 2, "raman_active": false, "kinetic_energy": "F 42%, Ba 38%, Zn 16%"}, {"frequency_cm-1": 128, "symmetry": "Au (∥ b)", "relative_intensity": 14, "raman_active": false, "kinetic_energy": "F 72%, Ba 21%"}, {"frequency_cm-1": 128, "symmetry": "Bu (⊥ b)", "relative_intensity": 6, "raman_active": false, "kinetic_energy": "F 85%"}, {"frequency_cm-1": 133, "symmetry": "Au (∥ b)", "relative_intensity": 0, "raman_active": false, "kinetic_energy": "F 43%, Ba 39%"}, {"frequency_cm-1": 133, "symmetry": "Ag", "relative_intensity": null, "raman_active": true, "kinetic_energy": "Zn 58%, F 34%"}, {"frequency_cm-1": 137, "symmetry": "Bu (⊥ b)", "relative_intensity": 5, "raman_active": false, "kinetic_energy": "F 71%, Zn 23%"}, {"frequency_cm-1": 138, "symmetry": "Bg", "relative_intensity": null, "raman_active": true, "kinetic_energy": "Zn 47%, F 47%"}, {"frequency_cm-1": 139, "symmetry": "Ag", "relative_intensity": null, "raman_active": true, "kinetic_energy": "F 68%"}, {"frequency_cm-1": 141, "symmetry": "Bg", "relative_intensity": null, "raman_active": true, "kinetic_energy": "F 67%, Zn 25%"}, {"frequency_cm-1": 150, "symmetry": "Bu (⊥ b)", "relative_intensity": 11, "raman_active": false, "kinetic_energy": "F 72%, Zn 18%"}, {"frequency_cm-1": 154, "symmetry": "Ag", "relative_intensity": null, "raman_active": true, "kinetic_energy": "F 65%"}, {"frequency_cm-1": 157, "symmetry": "Bg", "relative_intensity": null, "raman_active": true, "kinetic_energy": "F 83%"}, {"frequency_cm-1": 157, "symmetry": "Au (∥ b)", "relative_intensity": 3, "raman_active": false, "kinetic_energy": "F 69%, Zn 27%"}, {"frequency_cm-1": 171, "symmetry": "Bu (⊥ b)", "relative_intensity": 0, "raman_active": false, "kinetic_energy": "F 45%, Zn 41%"}, {"frequency_cm-1": 171, "symmetry": "Au (∥ b)", "relative_intensity": 12, "raman_active": false, "kinetic_energy": "F 79%"}, {"frequency_cm-1": 175, "symmetry": "Bg", "relative_intensity": null, "raman_active": true, "kinetic_energy": "F 63%, Zn 27%"}, {"frequency_cm-1": 179, "symmetry": "Bg", "relative_intensity": null, "raman_active": true, "kinetic_energy": "F 65%, Zn 27%"}, {"frequency_cm-1": 182, "symmetry": "Ag", "relative_intensity": null, "raman_active": true, "kinetic_energy": "F 89%"}, {"frequency_cm-1": 185, "symmetry": "Bu (⊥ b)", "relative_intensity": 13, "raman_active": false, "kinetic_energy": "F 74%"}, {"frequency_cm-1": 189, "symmetry": "Bg", "relative_intensity": null, "raman_active": true, "kinetic_energy": "F 70%, Zn 19%"}, {"frequency_cm-1": 189, "symmetry": "Ag", "relative_intensity": null, "raman_active": true, "kinetic_energy": "F 57%, Zn 41%"}, {"frequency_cm-1": 191, "symmetry": "Bu (⊥ b)", "relative_intensity": 5, "raman_active": false, "kinetic_energy": "F 92%"}, {"frequency_cm-1": 196, "symmetry": "Au (∥ b)", "relative_intensity": 0, "raman_active": false, "kinetic_energy": "F 78%, Zn 19%"}, {"frequency_cm-1": 198, "symmetry": "Bu (⊥ b)", "relative_intensity": 24, "raman_active": false, "kinetic_energy": "F 62%, Zn 35%"}, {"frequency_cm-1": 201, "symmetry": "Bg", "relative_intensity": null, "raman_active": true, "kinetic_energy": "F 81%"}, {"frequency_cm-1": 202, "symmetry": "Ag", "relative_intensity": null, "raman_active": true, "kinetic_energy": "F 75%, Zn 20%"}, {"frequency_cm-1": 210, "symmetry": "Au (∥ b)", "relative_intensity": 0, "raman_active": false, "kinetic_energy": "F 85%"}, {"frequency_cm-1": 214, "symmetry": "Au (∥ b)", "relative_intensity": 13, "raman_active": false, "kinetic_energy": "F 62%, Zn 35%"}, {"frequency_cm-1": 217, "symmetry": "Ag", "relative_intensity": null, "raman_active": true, "kinetic_energy": "F 91%"}, {"frequency_cm-1": 217, "symmetry": "Bu (⊥ b)", "relative_intensity": 4, "raman_active": false, "kinetic_energy": "F 85%"}, {"frequency_cm-1": 218, "symmetry": "Bg", "relative_intensity": null, "raman_active": true, "kinetic_energy": "F 75%, Zn 22%"}, {"frequency_cm-1": 221, "symmetry": "Au (∥ b)", "relative_intensity": 0, "raman_active": false, "kinetic_energy": "F 71%, Zn 18%"}, {"frequency_cm-1": 230, "symmetry": "Ag", "relative_intensity": null, "raman_active": true, "kinetic_energy": "Zn 51%, F 45%"}, {"frequency_cm-1": 233, "symmetry": "Bu (⊥ b)", "relative_intensity": 23, "raman_active": false, "kinetic_energy": "F 75%, Zn 24%"}, {"frequency_cm-1": 242, "symmetry": "Bg", "relative_intensity": null, "raman_active": true, "kinetic_energy": "F 62%, Zn 28%"}, {"frequency_cm-1": 259, "symmetry": "Au (∥ b)", "relative_intensity": 0, "raman_active": false, "kinetic_energy": "F 97%"}, {"frequency_cm-1": 259, "symmetry": "Ag", "relative_intensity": null, "raman_active": true, "kinetic_energy": "F 95%"}, {"frequency_cm-1": 260, "symmetry": "Bg", "relative_intensity": null, "raman_active": true, "kinetic_energy": "F 90%"}, {"frequency_cm-1": 261, "symmetry": "Bu (⊥ b)", "relative_intensity": 0, "raman_active": false, "kinetic_energy": "F 94%"}, {"frequency_cm-1": 268, "symmetry": "Bu (⊥ b)", "relative_intensity": 8, "raman_active": false, "kinetic_energy": "F 86%"}, {"frequency_cm-1": 272, "symmetry": "Au (∥ b)", "relative_intensity": 0, "raman_active": false, "kinetic_energy": "F 88%"}, {"frequency_cm-1": 275, "symmetry": "Ag", "relative_intensity": null, "raman_active": true, "kinetic_energy": "F 91%"}, {"frequency_cm-1": 279, "symmetry": "Bg", "relative_intensity": null, "raman_active": true, "kinetic_energy": "F 85%"}, {"frequency_cm-1": 291, "symmetry": "Bg", "relative_intensity": null, "raman_active": true, "kinetic_energy": "F 94%"}, {"frequency_cm-1": 305, "symmetry": "Ag", "relative_intensity": null, "raman_active": true, "kinetic_energy": "F 93%"}, {"frequency_cm-1": 305, "symmetry": "Bu (⊥ b)", "relative_intensity": 6, "raman_active": false, "kinetic_energy": "F 98%"}, {"frequency_cm-1": 309, "symmetry": "Au (∥ b)", "relative_intensity": 5, "raman_active": false, "kinetic_energy": "F 91%"}, {"frequency_cm-1": 316, "symmetry": "Ag", "relative_intensity": null, "raman_active": true, "kinetic_energy": "F 96%"}, {"frequency_cm-1": 320, "symmetry": "Au (∥ b)", "relative_intensity": 13, "raman_active": false, "kinetic_energy": "F 90%"}, {"frequency_cm-1": 322, "symmetry": "Bu (⊥ b)", "relative_intensity": 12, "raman_active": false, "kinetic_energy": "F 93%"}, {"frequency_cm-1": 325, "symmetry": "Bg", "relative_intensity": null, "raman_active": true, "kinetic_energy": "F 97%"}, {"frequency_cm-1": 339, "symmetry": "Ag", "relative_intensity": null, "raman_active": true, "kinetic_energy": "F 92%"}, {"frequency_cm-1": 339, "symmetry": "Bg", "relative_intensity": null, "raman_active": true, "kinetic_energy": "F 97%"}, {"frequency_cm-1": 340, "symmetry": "Bu (⊥ b)", "relative_intensity": 12, "raman_active": false, "kinetic_energy": "F 91%"}, {"frequency_cm-1": 341, "symmetry": "Au (∥ b)", "relative_intensity": 0, "raman_active": false, "kinetic_energy": "F 95%"}, {"frequency_cm-1": 343, "symmetry": "Au (∥ b)", "relative_intensity": 0, "raman_active": false, "kinetic_energy": "F 93%"}, {"frequency_cm-1": 347, "symmetry": "Bu (⊥ b)", "relative_intensity": 7, "raman_active": false, "kinetic_energy": "F 94%"}, {"frequency_cm-1": 355, "symmetry": "Bg", "relative_intensity": null, "raman_active": true, "kinetic_energy": "F 93%"}, {"frequency_cm-1": 360, "symmetry": "Ag", "relative_intensity": null, "raman_active": true, "kinetic_energy": "F 94%"}, {"frequency_cm-1": 374, "symmetry": "Au (∥ b)", "relative_intensity": 21, "raman_active": false, "kinetic_energy": "F 91%"}, {"frequency_cm-1": 375, "symmetry": "Ag", "relative_intensity": null, "raman_active": true, "kinetic_energy": "F 93%"}, {"frequency_cm-1": 376, "symmetry": "Bu (⊥ b)", "relative_intensity": 9, "raman_active": false, "kinetic_energy": "F 77%, Al 16%"}, {"frequency_cm-1": 381, "symmetry": "Bg", "relative_intensity": null, "raman_active": true, "kinetic_energy": "F 95%", "motion": "stretches Al–F"}, {"frequency_cm-1": 387, "symmetry": "Bu (⊥ b)", "relative_intensity": 7, "raman_active": false, "kinetic_energy": "F 90%"}, {"frequency_cm-1": 391, "symmetry": "Bg", "relative_intensity": null, "raman_active": true, "kinetic_energy": "F 85%"}, {"frequency_cm-1": 391, "symmetry": "Au (∥ b)", "relative_intensity": 17, "raman_active": false, "kinetic_energy": "F 87%"}, {"frequency_cm-1": 392, "symmetry": "Ag", "relative_intensity": null, "raman_active": true, "kinetic_energy": "F 97%"}, {"frequency_cm-1": 396, "symmetry": "Bu (⊥ b)", "relative_intensity": 20, "raman_active": false, "kinetic_energy": "F 81%"}, {"frequency_cm-1": 400, "symmetry": "Ag", "relative_intensity": null, "raman_active": true, "kinetic_energy": "F 81%, Al 18%"}, {"frequency_cm-1": 403, "symmetry": "Bg", "relative_intensity": null, "raman_active": true, "kinetic_energy": "F 74%, Al 23%"}, {"frequency_cm-1": 405, "symmetry": "Au (∥ b)", "relative_intensity": 0, "raman_active": false, "kinetic_energy": "F 85%"}, {"frequency_cm-1": 409, "symmetry": "Bu (⊥ b)", "relative_intensity": 2, "raman_active": false, "kinetic_energy": "F 92%"}, {"frequency_cm-1": 410, "symmetry": "Ag", "relative_intensity": null, "raman_active": true, "kinetic_energy": "F 74%, Al 20%"}, {"frequency_cm-1": 412, "symmetry": "Au (∥ b)", "relative_intensity": 17, "raman_active": false, "kinetic_energy": "F 83%"}, {"frequency_cm-1": 414, "symmetry": "Bg", "relative_intensity": null, "raman_active": true, "kinetic_energy": "F 95%"}, {"frequency_cm-1": 417, "symmetry": "Au (∥ b)", "relative_intensity": 0, "raman_active": false, "kinetic_energy": "F 78%"}, {"frequency_cm-1": 425, "symmetry": "Bu (⊥ b)", "relative_intensity": 7, "raman_active": false, "kinetic_energy": "F 90%"}, {"frequency_cm-1": 439, "symmetry": "Bg", "relative_intensity": null, "raman_active": true, "kinetic_energy": "F 94%"}, {"frequency_cm-1": 440, "symmetry": "Ag", "relative_intensity": null, "raman_active": true, "kinetic_energy": "F 90%"}, {"frequency_cm-1": 448, "symmetry": "Ag", "relative_intensity": null, "raman_active": true, "kinetic_energy": "F 79%, Al 16%"}, {"frequency_cm-1": 454, "symmetry": "Bu (⊥ b)", "relative_intensity": 10, "raman_active": false, "kinetic_energy": "F 79%, Al 19%"}, {"frequency_cm-1": 472, "symmetry": "Bg", "relative_intensity": null, "raman_active": true, "kinetic_energy": "F 90%"}, {"frequency_cm-1": 480, "symmetry": "Au (∥ b)", "relative_intensity": 2, "raman_active": false, "kinetic_energy": "F 85%"}, {"frequency_cm-1": 528, "symmetry": "Au (∥ b)", "relative_intensity": 63, "raman_active": false, "kinetic_energy": "Al 54%, F 46%", "motion": "stretches Al–F"}, {"frequency_cm-1": 529, "symmetry": "Ag", "relative_intensity": null, "raman_active": true, "kinetic_energy": "Al 53%, F 47%", "motion": "stretches Al–F"}, {"frequency_cm-1": 537, "symmetry": "Bg", "relative_intensity": null, "raman_active": true, "kinetic_energy": "F 71%, Al 29%", "motion": "stretches Al–F"}, {"frequency_cm-1": 542, "symmetry": "Bu (⊥ b)", "relative_intensity": 41, "raman_active": false, "kinetic_energy": "F 69%, Al 30%", "motion": "stretches Al–F"}, {"frequency_cm-1": 556, "symmetry": "Au (∥ b)", "relative_intensity": 4, "raman_active": false, "kinetic_energy": "F 96%", "motion": "stretches Al–F"}, {"frequency_cm-1": 558, "symmetry": "Ag", "relative_intensity": null, "raman_active": true, "kinetic_energy": "F 93%", "motion": "stretches Al–F"}, {"frequency_cm-1": 567, "symmetry": "Bu (⊥ b)", "relative_intensity": 55, "raman_active": false, "kinetic_energy": "F 71%, Al 28%", "motion": "stretches Al–F"}, {"frequency_cm-1": 571, "symmetry": "Bg", "relative_intensity": null, "raman_active": true, "kinetic_energy": "F 68%, Al 31%", "motion": "stretches Al–F"}, {"frequency_cm-1": 588, "symmetry": "Bu (⊥ b)", "relative_intensity": 100, "raman_active": false, "kinetic_energy": "Al 53%, F 47%", "motion": "stretches Al–F"}, {"frequency_cm-1": 601, "symmetry": "Ag", "relative_intensity": null, "raman_active": true, "kinetic_energy": "Al 53%, F 47%", "motion": "stretches Al–F"}, {"frequency_cm-1": 603, "symmetry": "Au (∥ b)", "relative_intensity": 8, "raman_active": false, "kinetic_energy": "Al 56%, F 43%", "motion": "stretches Al–F"}, {"frequency_cm-1": 612, "symmetry": "Au (∥ b)", "relative_intensity": 25, "raman_active": false, "kinetic_energy": "Al 53%, F 47%", "motion": "stretches Al–F"}, {"frequency_cm-1": 613, "symmetry": "Ag", "relative_intensity": null, "raman_active": true, "kinetic_energy": "Al 54%, F 45%", "motion": "stretches Al–F"}, {"frequency_cm-1": 638, "symmetry": "Bg", "relative_intensity": null, "raman_active": true, "kinetic_energy": "Al 57%, F 43%", "motion": "stretches Al–F"}, {"frequency_cm-1": 639, "symmetry": "Bg", "relative_intensity": null, "raman_active": true, "kinetic_energy": "Al 59%, F 41%", "motion": "stretches Al–F"}, {"frequency_cm-1": 649, "symmetry": "Bu (⊥ b)", "relative_intensity": 16, "raman_active": false, "kinetic_energy": "Al 54%, F 45%", "motion": "stretches Al–F"}]}, "ground_state": {"method": "r²SCAN", "program": "dft", "energy_above_hull_meV_per_atom": 0, "magnetic_order": "none"}, "notes_on_the_results": {"notes": ["The Born charges, as means over directions and each element's atoms, are 2.68 for Ba, 2.26 for Zn, 2.90 for Al and −1.12 for F. A line's dipole needn't follow from the mean Born charges, since their principal values run from −1.52 to −0.71 for F."]}, "run_times": {"this_property": ["r²SCAN DFPT Γ-point phonons, permittivity and Born charges with their ground state (40 atoms, 24 k-points, further k-points of its own for the field's response): 69 s on 16 vCPUs (AMD EPYC)."]}}